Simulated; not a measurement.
{"material": "amorphous Si₅₈Al₄₂ oxynitride with 33% N", "family": "silicate, aluminate and oxynitride glasses", "design": {"Al": 42, "Mg": 0, "Sr": 0, "La": 0, "Y": 0, "Sc": 0, "Ta": 0, "Ti": 0, "nitrogen": 33}, "nominal_atomic_percent": {"Si": 22.87, "Al": 16.56, "O": 40.59, "N": 19.99}, "method": "One small cell of this glass, which a learned potential quenched from the melt. r²SCAN in the DFT code relaxed the atoms without spin, in a cell whose volume the potential had set, and HSE06 was run on the result. A gap lies between a cell's highest filled and lowest empty levels at Γ, so tail and defect states count. The formation energy is from the elements' crystals and O₂ and N₂ molecules, with no correction. The quench is many orders of magnitude faster than any real melt's, and the glass has no hydrogen or pores, so a deposited film may be denser or lighter. This composition may crystallise, unmix or lose nitrogen when it is really melted.", "check_against_measurements": "None of these values has been checked against measurements.", "atoms_in_the_cell": {"Al": 14, "N": 16, "O": 33, "Si": 18}, "shows_crystalline_order": false, "formation_energy_ev_per_atom": -2.327, "r2scan_gap_ev": 3.628, "hse06_gap_ev": 4.554, "relaxation": {"converged": true, "steps": 6, "energy_change_ev": -0.1, "largest_force_left_ev_per_angstrom": 0.022}, "structure_from_the_learned_potential": {"cubic_cell_side_angstrom": 9.951, "positions_angstrom": {"Al": [[4.324, 3.671, 7.723], [2.198, 4.764, 8.951], [7.169, 5.392, 7.783], [6.871, 2.223, 7.284], [9.825, 2.307, 9.047], [4.287, 6.86, 3.589], [6.954, 5.825, 0.923], [2.078, 1.675, 2.826], [0.345, 6.716, 3.726], [8.886, 0.506, 2.771], [6.866, 8.045, 2.926], [2.635, 1.764, 6.019], [9.12, 4.48, 0.453], [7.133, 5.029, 3.613]], "N": [[7.029, 1.416, 5.61], [2.911, 4.747, 7.228], [2.373, 9.896, 5.731], [5.841, 3.673, 4.13], [1.051, 5.63, 5.116], [1.682, 8.816, 0.628], [7.85, 4.505, 1.948], [4.418, 8.502, 4.422], [4.745, 9.146, 7.229], [9.188, 8.12, 9.045], [7.548, 1.79, 2.821], [7.619, 8.652, 6.704], [8.746, 5.993, 6.974], [7.644, 7.369, 1.461], [9.498, 0.565, 5.631], [3.976, 1.972, 7.197]], "O": [[3.241, 0.199, 2.421], [0.497, 0.711, 9.017], [6.021, 6.68, 7.649], [2.069, 1.724, 1.044], [3.044, 7.23, 6.145], [3.742, 3.811, 9.492], [5.672, 9.1, 2.227], [3.232, 7.102, 2.237], [3.785, 3.787, 2.253], [0.6, 3.954, 9.401], [7.872, 9.235, 3.919], [6.136, 1.21, 8.455], [3.846, 0.344, 9.558], [6.586, 8.682, 9.242], [8.625, 2.671, 0.404], [5.056, 1.185, 3.828], [2.924, 2.634, 4.292], [2.171, 6.203, 9.874], [5.282, 5.459, 0.843], [1.143, 2.436, 6.666], [0.681, 6.506, 2.03], [6.168, 3.9, 7.495], [8.681, 2.355, 7.642], [7.847, 5.265, 9.424], [9.064, 3.597, 5.478], [6.069, 6.492, 3.499], [3.68, 5.298, 4.508], [8.65, 5.853, 4.247], [0.528, 8.404, 4.138], [0.414, 8.238, 6.695], [5.894, 2.886, 0.882], [8.884, 9.661, 1.015], [0.482, 1.176, 3.148]], "Si": [[9.583, 2.192, 6.204], [0.234, 9.297, 9.804], [9.439, 5.21, 5.621], [8.992, 7.695, 7.353], [7.892, 9.882, 5.525], [6.433, 2.025, 4.121], [3.651, 8.736, 5.93], [6.181, 8.29, 7.672], [4.675, 3.984, 0.883], [7.404, 2.87, 1.547], [4.133, 3.782, 3.862], [2.734, 0.258, 0.757], [7.896, 8.402, 0.211], [2.565, 5.697, 5.898], [1.979, 7.134, 1.209], [4.616, 9.696, 3.257], [0.796, 9.288, 5.483], [4.624, 0.707, 8.13]]}}, "structure_relaxed_by_dft": {"cubic_cell_side_angstrom": 9.951, "positions_angstrom": {"Al": [[4.32, 3.673, 7.72], [2.199, 4.783, 8.951], [7.175, 5.389, 7.793], [6.87, 2.206, 7.3], [9.798, 2.309, 9.074], [4.273, 6.858, 3.606], [6.928, 5.847, 0.931], [2.087, 1.655, 2.828], [0.341, 6.706, 3.715], [8.892, 0.51, 2.783], [6.841, 8.059, 2.922], [2.646, 1.747, 6.038], [9.108, 4.51, 0.475], [7.124, 5.037, 3.615]], "N": [[7.013, 1.399, 5.626], [2.911, 4.759, 7.23], [2.386, 9.892, 5.713], [5.842, 3.658, 4.127], [1.048, 5.641, 5.119], [1.683, 8.827, 0.659], [7.817, 4.512, 1.954], [4.457, 8.508, 4.417], [4.763, 9.15, 7.217], [9.203, 8.123, 9.047], [7.553, 1.793, 2.826], [7.637, 8.643, 6.713], [8.761, 5.982, 6.983], [7.66, 7.377, 1.479], [9.505, 0.554, 5.618], [4.012, 1.965, 7.19]], "O": [[3.247, 0.199, 2.415], [0.504, 0.725, 9.049], [6.021, 6.666, 7.604], [2.102, 1.744, 1.051], [3.03, 7.237, 6.118], [3.724, 3.808, 9.493], [5.662, 9.105, 2.183], [3.188, 7.08, 2.281], [3.777, 3.855, 2.252], [0.587, 3.963, 9.419], [7.86, 9.243, 3.918], [6.155, 1.19, 8.488], [3.844, 0.343, 9.547], [6.59, 8.609, 9.234], [8.585, 2.7, 0.402], [5.065, 1.172, 3.834], [2.937, 2.633, 4.279], [2.168, 6.222, 9.868], [5.267, 5.476, 0.796], [1.146, 2.434, 6.628], [0.65, 6.485, 2.003], [6.179, 3.886, 7.519], [8.692, 2.343, 7.637], [7.852, 5.308, 9.441], [9.061, 3.59, 5.465], [6.054, 6.49, 3.479], [3.684, 5.291, 4.524], [8.644, 5.841, 4.258], [0.551, 8.392, 4.124], [0.434, 8.227, 6.691], [5.861, 2.896, 0.912], [8.881, 9.658, 1.013], [0.48, 1.199, 3.121]], "Si": [[9.581, 2.183, 6.193], [0.242, 9.299, 9.821], [9.442, 5.203, 5.625], [9.02, 7.691, 7.349], [7.899, 9.871, 5.533], [6.436, 2.008, 4.129], [3.667, 8.735, 5.917], [6.187, 8.273, 7.654], [4.659, 4.005, 0.874], [7.374, 2.875, 1.557], [4.129, 3.782, 3.851], [2.741, 0.274, 0.753], [7.903, 8.403, 0.212], [2.563, 5.702, 5.894], [1.964, 7.133, 1.223], [4.626, 9.695, 3.234], [0.81, 9.274, 5.477], [4.646, 0.696, 8.133]]}}, "run_times": ["a learned potential's quench at 7 K/ps in LAMMPS, 4 melts to a run, 4 runs (398 to 401 atoms): 4,357 to 4,474 s each on 4 vCPUs (AMD EPYC).", "a learned potential's quench of 6 small cells in LAMMPS (81 atoms): 248 s on 4 vCPUs (AMD EPYC).", "r²SCAN relaxation, 6 runs (79 to 81 atoms): 17 to 50 s each on 16 vCPUs (AMD EPYC).", "r²SCAN single point, 6 runs (79 to 81 atoms): 8 to 12 s each on 16 vCPUs (AMD EPYC, Intel Xeon).", "HSE06 single point, 6 runs (79 to 81 atoms): 17 to 25 s each on 16 vCPUs (AMD EPYC)."]}